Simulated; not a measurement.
{"formula": "YFeNi4", "space_group": "Cmmm", "property": "magnetocrystalline anisotropy and orbital moments", "method": {"name": "r²SCAN with spin–orbit coupling, in the projected form, by second variation, summed by tetrahedra", "program": "dft", "known_error": "On 20 ferromagnetic metals in our tests, given their measured structures and orders, it had the measured easy direction for 16 and the anisotropy constant within a factor of two for 10, but another order can reverse its sign. r²SCAN has no unique form for spins that can tilt. On 60 random magnets with small cells, in the DFT code but with smearing, older PAW data and coarser k-meshes, the spin–orbit part in its multicollinear form, which we trust less, differed from the projected form's by a median of 21%, and had the other sign for 6. In the projected form, second variation came within 10% of self-consistent runs for 56 of the 58 of those that had both."}, "notes": ["The anisotropy field is 2K/M, the magnetic hardness is √(K/μ₀M²), and the bound on the energy product is for a coercivity as large as that field.", "The anisotropy is for 0 K, and includes the dipolar energy. We haven't tested the orbital moments against measurements.", "An element's sites are numbered as they come in the structure.", "The remaining notes are on the crystal's structure and ground state.", "r²SCAN can give a metal moments that are too large, or that the real one lacks, and can choose the wrong order."], "caution": "The crystal's structure or ground state is in some doubt; see the notes after the results.", "values": {"anisotropy_constant_MJ_per_m3": 0.36, "anisotropy_energy_meV_per_magnetic_atom": 0.061, "easy_axis": "c", "hard_axis": "b", "direction_is_clear_of_the_k_point_error": true, "anisotropy_field_T": 1.4, "magnetic_hardness_parameter": 1.06, "bound_on_the_energy_product_kJ_per_m3": 81, "spin_magnetisation_T": 0.64, "orbital_moments_μB": {"spins along c": {"Y": -0.007, "Fe": 0.057, "Ni1": 0.042, "Ni2": 0.033}, "spins along a": {"Y": -0.007, "Fe": 0.048, "Ni1": 0.036, "Ni2": 0.036}}}, "measured": ["Measured on YFeNi4 (P6/mmm): saturation moment per atom 0.597 μB."], "structure": {"cell": {"a": 4.983, "b": 8.292, "c": 3.956}, "sites": [["Y", "2a", 0, 0, 0], ["Fe", "2c", 0.5, 0, 0.5], ["Ni", "4f", 0.25, 0.25, 0.5], ["Ni", "4i", 0, 0.3352, 0]], "relaxed_in": "r²SCAN", "starting_structure": "a guess, made by putting other elements into another crystal's structure, and relaxing or resizing it with learned potentials"}, "ground_state": {"method": "r²SCAN", "program": "dft", "energy_above_hull_meV_per_atom": 0, "magnetic_order": "ferromagnetic"}, "notes_on_the_results": {"notes": ["Spin–orbit coupling is added to the collinear state by second variation. In r²SCAN the spin moments within atomic spheres are Y −0.14, Fe 2.99, Ni1 0.59, Ni2 0.51 μB. The magnetic atoms are taken to be those of Fe and Ni1.", "The easiest direction is c. Spins along a cost 0.061 meV per magnetic atom more, and along b, the hardest, 0.244. The barrier between the first two is K = 0.360 MJ/m³, to within about 0.025 from the k-points and how they are summed.", "In meV per magnetic atom, the energy along a less that along c is made of +0.054 from spin–orbit coupling in second variation with smearing, −0.004 from removing the smearing and +0.011 from the dipolar fields between the atoms (without a sample's shape). Half the change in each element's spin–orbit energy is Y −0.003, Fe −0.028, Ni +0.084. That splits what two elements cause together equally between them, and would add up to the first part if second order were exact.", "Orbital moments are means over a site's atoms, projected on orthogonalised (Löwdin) atomic orbitals, in second variation, and positive where parallel to the atom's spin.", "The dipolar part is summed over the spin density of the run without spin–orbit coupling. It leaves out each atom's field on itself, taking an atom to be all the points that lie nearest to it.", "In its projected form, r²SCAN sees the spin density only along the direction that is being tested, so a tilt of the spins away from that direction has no exchange field.", "The finest k-mesh has 4,096 points. The directions' energies are summed on it by tetrahedra, which have no smearing but converge more slowly with the k-mesh. The density, the spin and orbital moments and the elements' shares have a Gaussian smearing of 0.1 eV. The PAW data and the cutoff, of 561 eV, are the defaults of the DFT code.", "The remaining notes are on the crystal's structure and ground state.", "Learned potentials relaxed some other structures of this formula and put them higher, and DFT didn't calculate them, so one may still be lower."]}, "run_times": {"this_property": ["r²SCAN single point (6 atoms, 512 k-points, spin-polarised): 28 s on 4 vCPUs (Intel Xeon).", "NumPy and SciPy, dipolar sum over the spin density: 3 s on 4 vCPUs (Intel Xeon).", "r²SCAN single point with force-theorem magnetic anisotropy, continued from the converged state (6 atoms, 512 k-points, 4,096-point k-mesh for the non-self-consistent bands, spin-polarised): 3.8 min on 4 vCPUs (Intel Xeon).", "Together these used 17 vCPU-minutes."]}}